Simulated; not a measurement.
{"reaction": "IrH(CO)3 + CH3OH → IrH2(CH3O)(CO)3", "what": "Oxidative addition in the gas: the metal inserts into the O–H bond of CH3OH.", "about": "One reaction of two uncharged molecules in the gas. The first is a precursor for atomic layer or chemical vapour deposition, a fragment of one or the product of its earlier exchanges, and the other a co-reactant, etchant, by-product or radical that it may meet. Such reactions run where doses overlap, and are only analogues of those on a surface. The reaction was listed by rule, so the same pair may react faster in another way, and its molecules may never have been made. Each is taken as a monomer, though some, such as BH3 and many of Al's, dimerise. Formulas show which atoms are joined, and no multiple bonds.", "method": {"program": "PySCF 2.15.1, in Gaussian basis sets with density fitting. Elements beyond Kr have scalar-relativistic core potentials, and lighter ones no relativity.", "search": "The learned potential OrbMol-v2 searched each molecule's shapes, conformers and spins. It sought the path from random guesses with the bonds half made, and by drawing the free molecules together, and followed each saddle down on both sides. Isomers of one complex are taken to interconvert freely.", "structures": "The lowest few forms of each molecule and the lowest path's saddles were relaxed in ωB97X-D3(BJ), in def2-TZVP with def2-SVP on C and H. So were that path's intermediates, and the reactants' complex and the deepest one where the potential binds them by over 34 kJ/mol, in one whole spin. That functional also gave the harmonic vibrations (by finite differences), the dipoles, the Mayer bond orders and the Hirshfeld charges, whose free atoms are spherical, spin-restricted Hartree–Fock ones.", "energies": "Single points on those structures in def2-TZVPD, with no counterpoise correction. ωB97M-V is the main method, and each molecule has the spin that is lowest in it. Open shells are unrestricted, and so is a singlet saddle, pair's complex or molecule with a partly filled d shell, where ωB97X-D3(BJ) finds that lower. Those states were tested for stability only in that functional, from which the others start. The d⁰ molecules of Cr, Ru and Os were tested too, unless a doubt says otherwise, but are taken as open shells only where all four functionals prefer that by 8 kJ/mol or more, since exact exchange favours it. Other singlet molecules are restricted and untested. r²SCAN has no exact exchange, and usually puts barriers too low. Spin–orbit coupling is left out, but for the levels of free O, OH and halogen atoms, which are from separate first-order PBE0 runs in our DFT code.", "CCSD(T)": "On restricted Hartree–Fock orbitals with a frozen core, in def2-TZVPP, plus MP2's change on going to def2-QZVPP. It isn't extrapolated to a complete basis. Transition metals' outer s and p shells, and the d shells of Ga to Br and In to I, are correlated in these valence bases with no counterpoise correction, which overbinds their saddles and complexes (by up to 26 kJ/mol, or 39%, in a few tests in MP2).", "thermal_terms": "Ideal gases at 1 bar, of rigid rotors with unscaled harmonic vibrations, each in one conformer. The entropy of modes under about 100 cm⁻¹ is damped by Grimme's formula. All the methods share these terms.", "rates": "Transition-state theory from the free reactants over each saddle, with Eckart's tunnelling. That is in series with their meeting, as hard spheres 5 Å across, and with the products' parting, by detailed balance with such a meeting (or for a single product, with its falling apart at kT/h). They're forward rates, in the limit of high pressure, with any complex in a steady state. An error of 10 kJ/mol changes one eightfold at 300 °C. The shared entropies' error can be tenfold too, and isn't in the spread."}, "known_errors": ["Against measurements on small molecules, ωB97M-V missed three of our five marks. Its reaction enthalpies are off by 7 kJ/mol on average (8%) in 27 cases with no transition metal, which passed, and by 20 (24%) in 14 with one, which missed. Its 16 rates of abstraction are off threefold on average, which passed. Its 12 other rates are off twentyfold, and their changes between like cases by 106%, which missed. The worst are its only two of transition metals: Ti(NMe2)4 with NH3 is ten million times too slow, for no known reason, and Fe(CO)4 with H2, which changes spin, 20,000 times too fast. Its 20 activation energies are off by 7 kJ/mol (42%), which missed. In that order CCSD(T), which lacks that Ti case, is off by 6%, 16%, elevenfold, eightfold and 21%. Four more cases have no calculated rate. Nearly all the rates are of silanes and germanes, and none is of Mo, W, Ru, Rh or Ir, nor of an exchange between centres, a silylation, an addition to an oxo or a transfer of O.", "In 47 random cases with a rate, most of them small, a separate search from other random starts gave one over ten times higher in 1 (2%), by 300,000 times, and over ten times lower in 2.", "DFT refines only the potential's lowest saddle for a stage, unless that fails. "], "molecules": {"IrH(CO)3": {"spin": "singlet", "charges_e": ["Ir -0.10"], "dipole_D": 0.53, "symmetry_number": 2}, "CH3OH": {"spin": "singlet", "reacting_bonds": ["O–H 0.96 Å, order 0.98"], "charges_e": ["O -0.26"], "dipole_D": 1.78, "symmetry_number": 1}, "IrH2(CH3O)(CO)3": {"spin": "singlet", "reacting_bonds": ["Ir–O 2.03 Å, order 0.63", "Ir–H 1.61 Å, order 0.82"], "charges_e": ["Ir +0.12"], "dipole_D": 2.37, "symmetry_number": 1}}, "the_parted_bond_in_the_product": "O–H 2.57 Å, order 0.00", "reaction_enthalpy_at_298_K_kJ_mol": {"ωB97M-V": -0.6, "PW6B95-D3(BJ)": 17.5, "PBE0-D3(BJ)": 10.4, "r²SCAN-D4": -5.9, "CCSD(T)": -2.0, "range": "23.4 kJ/mol, of values near zero", "signs": "differ"}, "of_which_zero_point_kJ_mol": 2.7, "reaction_entropy_at_298_K_J_mol_K": -173.9, "ωB97M-V_reaction_free_energy_at_1_bar_kJ_mol": {"100 °C": 64.7, "200 °C": 82.7, "300 °C": 100.5, "400 °C": 118.3}, "paths": [{"whole_spin": "singlet", "tries": 280, "path": "The lowest found. A lower one may exist.", "stages": [{"saddle_between": "the reactants' complex and the product, by descents in DFT", "imaginary_mode_cm-1": "1416i", "enthalpy_over_the_free_reactants_at_298_K_kJ_mol": {"ωB97M-V": 124.1, "PW6B95-D3(BJ)": 137.1, "PBE0-D3(BJ)": 124.9, "r²SCAN-D4": 105.3, "CCSD(T)": 120.7, "range": "31.8 kJ/mol, 26% of their mean size", "signs": "agree"}, "of_which_zero_point_kJ_mol": -5.3, "entropy_at_298_K_J_mol_K": -166.4, "parting": ["O–H 1.37 Å, order 0.35"], "forming": ["Ir–O 2.14 Å, order 0.44", "Ir–H 1.67 Å, order 0.53"], "charge_on_the_first_reactants_atoms_e": 0.11, "structure_Å": "Ir 0.00 0.00 0.00; C -0.14 -1.66 1.17; O -0.26 -2.52 1.90; C 1.48 -0.44 -1.25; O 2.30 -0.64 -2.00; C 0.97 1.23 1.03; O 1.51 2.01 1.67; H -1.27 0.60 0.81; C -2.68 -0.56 -1.28; H -3.09 0.32 -0.75; H -2.80 -1.44 -0.62; H -3.26 -0.72 -2.21; O -1.32 -0.38 -1.64; H -0.77 0.82 -1.24"}]}], "rates": {"°C": [100, 200, 300, 400], "log10_rate_constant_cm3_per_molecule_and_s": {"ωB97M-V": [-31.8, -28.3, -25.9, -24.2], "PW6B95-D3(BJ)": [-33.6, -29.8, -27.1, -25.2], "PBE0-D3(BJ)": [-31.9, -28.4, -26.0, -24.3], "r²SCAN-D4": [-29.2, -26.2, -24.2, -22.7], "CCSD(T)": [-31.3, -27.9, -25.6, -23.9], "range": [4.4, 3.6, 2.9, 2.5]}, "ωB97M-V_log10_chance_per_collision": [-22.4, -19.0, -16.6, -14.9], "ωB97M-V_limited_at_300_°C_by": "a saddle", "ωB97M-V_tunnelling_factor_at_the_highest_saddle": [5.1, 2.5, 1.8, 1.5]}, "doubts": ["A single product has to lose its energy in collisions, so at a reactor's low pressure the rate can be far lower, or the product may fall apart in another way."], "run_times": ["search over shapes, conformers and spins, with the learned potential OrbMol-v2, 3 runs (6 to 14 atoms): 12 to 115 s each on 4 vCPUs (AMD EPYC).", "ωB97X-D3(BJ) relaxations and vibrations, and single points in four functionals, in PySCF, 2 runs (8 to 14 atoms): 603 to 1,010 s each on 16 vCPUs (AMD EPYC).", "ωB97X-D3(BJ) relaxations and vibrations, and single points in four functionals, in PySCF (6 atoms): 31 s on 4 vCPUs (AMD EPYC).", "ωB97X-D3(BJ) relaxations and vibrations, and single points in four functionals, in PySCF (14 atoms): 1,166 s on 8 vCPUs (AMD EPYC).", "search for a reaction's path, with the learned potential OrbMol-v2, 3 runs (14 atoms): 317 to 552 s each on 16 vCPUs (AMD EPYC).", "ωB97X-D3(BJ) saddle search and vibrations, and single points in four functionals, in PySCF (14 atoms): 2,176 s on 8 vCPUs (Intel Xeon).", "CCSD(T) in a triple-zeta basis, and MP2 in that and a quadruple-zeta one, in PySCF, 2 runs (14 atoms): 3,263 to 3,922 s each on 32 vCPUs (AMD EPYC).", "CCSD(T) in a triple-zeta basis, and MP2 in that and a quadruple-zeta one, in PySCF (8 atoms): 777 s on 16 vCPUs (Intel Xeon).", "CCSD(T) in a triple-zeta basis, and MP2 in that and a quadruple-zeta one, in PySCF (6 atoms): 21 s on 4 vCPUs (AMD EPYC)."]}